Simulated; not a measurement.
{"property": "ideal tensile strength", "host": "CeO2", "host_structure": "fluorite-type", "load": "tension along [1 1 0]", "series": ["Ideal strengths of fluorite-type CeO2", "The ideal strength of fluorite-type crystals in tension along [1 1 0]"], "definition": "The crystal is stretched along [1 1 0], which is z, with its atoms and the other five stresses relaxed. The x axis is along [0 0 1]. The ideal strength is the first peak of the true stress against the engineering strain, along a path that keeps the cell's periodicity and the symmetry that the load leaves. It is an upper bound for a crystal with no defects, and real ones usually fail far below it.", "method": "r²SCAN, PBEsol and RPBE each relaxed the crystal and followed its own path, in VASP 6.6.1 (a patched build), in a cell of 3 atoms with 512 k-points and Gaussian smearing of 0.07 eV. All values are from plane waves to 600 eV and the PAW datasets Ce_GW and O_GW_new. Stresses were corrected for the basis's Pulay stress. An optimiser of ours relaxed whatever the load's symmetry leaves free, until what was left should change the stress by about 1% or 0.02 GPa, though a point, even the peak, can be some 6% high where the crystal is about to give way. The highest point was then nudged, within that symmetry, and relaxed again more tightly. A fall of under 2% or 0.03 GPa isn't counted as a peak. The peak is the highest calculated point, so its strain can be off by half a step, and its stress can be about 2% low. HSE06 is a single point at r²SCAN's peak, on 125 k-points. Its stress is the slope of its energy along that path, with r²SCAN's change to the finer mesh added, so it only estimates its own peak. The runs had no spin. r²SCAN's path was tested near its highest stress, and further back if it was unstable there. The test took the phonons by finite displacements (Phonopy), at the 8 wavevectors of a supercell of 24 atoms with 24 k-points, and long waves in every direction from the elastic constants under that stress. It misses instabilities at other wavevectors, and any that has healed by that strain. Wavevectors are in the conventional cell's reciprocal vectors. Gaps are those on the k-mesh. There is no spin–orbit coupling, zero-point motion or temperature.", "known_errors": "On the cases calculated so far, the main method missed its check against published measurements, most of them taken from abstracts or at second hand: the limit in tension should be at least the strength of the best whiskers, nanowires and sheets, and was 2.4 times that at the median of 31 axes. But it was over 10% below in 5, mostly fcc metals along [1 1 0], whose measurements are themselves doubtful. Over all, the order was right in 84% of the pairs whose measurements differ by over 30%. In a sample of cases, a finer k-mesh with less smearing moved most peaks by under 1%, but several metals' by up to 7%. Where a curve pauses, the mesh can also decide whether that pause counts as the first peak, and so change the value severalfold. Single points in a second code, our DFT code, on the same structures gave most peak stresses within 2%, and all over 1 GPa within 6%. Where PBEsol's peak was estimated in the same way as HSE06's, as a test, it missed that functional's own by 1% at the median, but by over 10% in a few cases.", "peak_stress_GPa": {"r2SCAN": 19.0, "PBEsol": 19.4, "RPBE": 12.4, "HSE06": 18.2}, "agreement": "The methods span 7 GPa, or 41% of their mean size.", "strain_at_the_peak_percent": {"r2SCAN": 27.5, "PBEsol": 27.5, "RPBE": 25.0}, "how_the_path_ends": {"r2SCAN, PBEsol and RPBE": "The stress passes through a smooth peak."}, "earlier_instability": "In r²SCAN the path becomes unstable at about 13.8% strain and 15.0 GPa, which is 79% of its highest stress, by a soft phonon at q = (1, 0, 0). Beyond that the crystal would leave this path. It may fail there, or turn into a less symmetric form that carries more, which wasn't followed.", "peak_stress_over_modulus_under_this_load_r2SCAN": 0.11, "unstrained_crystal": {"space_group": "Fm-3m (225)", "conventional_cell_to_which_the_indices_refer": {"r2SCAN": {"a_ang": 5.44}, "PBEsol": {"a_ang": 5.401}, "RPBE": {"a_ang": 5.509}}, "modulus_under_this_load_from_the_elastic_constants_r2SCAN_GPa": 173, "the_same_from_a_parabola_through_the_path's_first_three_points_r2SCAN_GPa": 172, "structure_r2SCAN": {"cell_ang": [[2.72, -1.923, 1.923], [2.72, 1.923, 1.923], [0.0, 0.0, 3.847]], "atoms_ang": ["Ce 0.000 0.000 0.000", "O 1.360 0.000 1.923", "O 4.080 0.000 5.770"]}}, "path_r2SCAN": {"columns": ["strain_percent", "stress_GPa", "energy_meV_per_atom", "volume_change_percent", "strain_along_x_percent", "strain_along_y_percent", "the_Ce–O_bond_that_stretches_most_ang", "gap_eV"], "rows": ["0.0 | 0.01 | 0.0 | 0.0 | 0.0 | 0.0 | 2.356 | 2.16", "1.0 | 1.67 | 0.7 | 0.3 | -0.1 | -0.6 | 2.369 | 2.13", "2.5 | 3.94 | 4.2 | 0.8 | -0.3 | -1.4 | 2.391 | 2.1", "5.0 | 7.19 | 15.7 | 1.7 | -0.6 | -2.6 | 2.427 | 2.07", "7.5 | 9.99 | 33.1 | 2.8 | -0.8 | -3.6 | 2.465 | 2.06", "10.0 | 12.3 | 55.4 | 4.0 | -1.0 | -4.5 | 2.504 | 2.05", "12.5 | 14.2 | 81.4 | 5.3 | -1.2 | -5.3 | 2.544 | 2.04", "15.0 | 15.7 | 110.6 | 6.7 | -1.3 | -6.0 | 2.584 | 2.01", "17.5 | 16.9 | 142.3 | 8.3 | -1.4 | -6.6 | 2.626 | 2.01", "20.0 | 17.8 | 175.7 | 9.9 | -1.4 | -7.1 | 2.669 | 2.01", "22.5 | 18.4 | 210.4 | 11.6 | -1.5 | -7.5 | 2.712 | 2.01", "25.0 | 18.8 | 245.8 | 13.5 | -1.4 | -7.9 | 2.756 | 2.01", "27.5 | 19.0 | 281.6 | 15.4 | -1.3 | -8.3 | 2.801 | 2.04", "30.0 | 18.9 | 317.6 | 17.4 | -1.1 | -8.7 | 2.846 | 2.07", "32.5 | 18.8 | 353.2 | 19.5 | -1.0 | -8.9 | 2.891 | 2.12", "35.0 | 18.4 | 388.3 | 21.7 | -0.8 | -9.2 | 2.937 | 2.15"]}, "tests_of_stability_r2SCAN": {"columns": ["strain_percent", "lowest_phonon", "stiffness_of_the_softest_long_wave_GPa"], "rows": ["10.0 | 2.16 THz at q = (1, 0, 0) | 31.4", "12.5 | 1.25 THz at q = (1, 0, 0) | 23.6", "15.0 | 1.17i THz at q = (1, 0, 0) | 15.4", "22.5 | 4.34i THz at q = (0, 0, 1) | -10.3"]}, "path_PBEsol_strain_percent_and_stress_GPa": "0.0 0.01; 1.0 1.77; 2.5 4.15; 5.0 7.64; 7.5 10.5; 10.0 12.9; 12.5 14.8; 15.0 16.4; 17.5 17.6; 20.0 18.5; 22.5 19.0; 25.0 19.3; 27.5 19.4; 30.0 19.3; 32.5 19.0", "path_RPBE_strain_percent_and_stress_GPa": "0.0 -0.02; 1.0 1.24; 2.5 2.93; 5.0 5.32; 7.5 7.26; 10.0 8.81; 12.5 10.0; 15.0 11.0; 17.5 11.6; 20.0 12.1; 22.5 12.3; 25.0 12.4; 27.5 12.3; 30.0 12.1", "at_the_highest_stress_r2SCAN": {"space_group": "Immm (71)", "stresses_xx_yy_zz_yz_xz_xy_GPa_tension_positive": [-0.01, 0.01, 19.0, 0.0, 0.0, 0.0], "bonds_in_the_cell_with_their_lengths_unstrained_and_here_ang": ["4 Ce–O: 2.36 to 2.80", "4 O–O: 2.72 to 3.02", "1 O–O: 2.72 to 2.71", "1 O–O: 2.72 to 2.67", "4 Ce–O: 2.36 to 2.21"], "structure": {"cell_ang": [[2.686, -1.763, 2.452], [2.686, 1.763, 2.452], [0.0, 0.0, 4.904]], "atoms_ang": ["Ce 0.000 0.000 0.000", "O 1.353 0.000 2.452", "O 4.019 0.000 7.357"]}}, "gaps_there_on_HSE06's_mesh_eV": {"HSE06": 3.52, "r2SCAN": 2.09}, "run_times": ["r²SCAN relaxation of the crystal, in VASP (3 atoms): 146 s on 16 vCPUs (AMD EPYC).", "r²SCAN relaxations along the path, in VASP (3 atoms): 868 s on 16 vCPUs (AMD EPYC).", "HSE06 single point at the peak, in VASP (3 atoms): 440 s on 32 vCPUs (AMD EPYC).", "r²SCAN single point at the peak, in VASP (3 atoms): 32 s on 16 vCPUs (Intel Xeon).", "r²SCAN phonons and stiffness of the unstrained crystal, in VASP (24 atoms): 710 s on 32 vCPUs (AMD EPYC).", "r²SCAN phonons and stiffness of the strained crystal, in VASP, 4 runs (24 atoms): 1,139 to 1,665 s each on 32 vCPUs (AMD EPYC, Intel Xeon).", "PBEsol relaxation of the crystal, in VASP (3 atoms): 25 s on 16 vCPUs (AMD EPYC).", "PBEsol relaxations along the path, in VASP (3 atoms): 353 s on 16 vCPUs (Intel Xeon).", "RPBE relaxation of the crystal, in VASP (3 atoms): 27 s on 16 vCPUs (AMD EPYC).", "RPBE relaxations along the path, in VASP (3 atoms): 310 s on 16 vCPUs (AMD EPYC)."]}